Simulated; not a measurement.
{"formula": "NiHf2S4", "space_group": "Cm", "property": "Seebeck coefficient against doping and temperature", "of": {"carriers": "electrons"}, "method": {"name": "Boltzmann equation at a constant relaxation time, on HSE06's bands with spin–orbit coupling, as our own script fitted them to its levels and r²SCAN's", "program": "The DFT code and BoltzTraP2 26.3.1", "known_error": "In our tests on 16 doped crystals with gaps under 1 eV in r²SCAN, it missed 66 measured coefficients by 20 μV/K in the median, and nine in ten by under 70."}, "notes": ["BoltzTraP2 interpolated the bands from 593 k-points that symmetry leaves distinct, and misses further points near the edges by about 1 meV.", "Each mass is that of one parabolic band with as many electrons and the same conductivity or Seebeck coefficient. Those are of the electrons alone, and count the undoped crystal's own among them.", "The values without an axis are for grains of all orientations side by side. In so low a symmetry the axes are the conductivity's principal ones, which are found anew at each doping and temperature.", "While one sign of carrier conducts, the coefficient depends on how the relaxation time changes with energy, and not on its length. The second set of values has scattering in proportion to the density of states, which in doped crystals missed measurements by more, nearly always falling short, and sometimes had the wrong sign.", "The highest power factor is sought among the dopings of 10¹⁷ to 10²¹ per cm³ that give the coefficient the carriers' own sign, and leave the Fermi level within 0.5 eV of the gap.", "Doping only moves the Fermi level in the static crystal's bands, which is crude at 10²¹ per cm³. Phonon drag and polarons are left out, and whether the crystal can be so doped or so heated isn't calculated."], "caution": "Some of these results are doubtful; see the notes after them.", "values": {"net_doping_per_cm3": [1e+18, 1e+19, 1e+20, 1e+21], "seebeck_coefficient_microvolt_per_K": {"300 K": [-591, -394, -204, -54], "600 K": [-672, -475, -280, -103], "900 K": [-352, -514, -327, -145]}, "seebeck_coefficient_with_scattering_by_density_of_states_microvolt_per_K": {"300 K": [-538, -342, -162, -40], "600 K": [-630, -436, -243, -74], "900 K": [-103, -460, -286, -102]}, "seebeck_coefficient_by_axis_microvolt_per_K": {"best conducting": {"300 K": [-592, -394, -205, -53], "600 K": [-673, -476, -280, -101], "900 K": [-424, -516, -327, -144]}, "second": {"300 K": [-598, -401, -211, -60], "600 K": [-684, -486, -291, -115], "900 K": [-399, -530, -342, -160]}, "third": {"300 K": [-582, -384, -192, -46], "600 K": [-655, -459, -263, -87], "900 K": [-163, -482, -304, -117]}}, "conductivity_over_relaxation_time_1e18_per_ohm_m_s": {"300 K": [0.037, 0.37, 3.6, 32], "600 K": [0.034, 0.34, 3.3, 30], "900 K": [0.063, 0.32, 3.1, 29]}, "conductivity_over_relaxation_time_by_axis_1e18_per_ohm_m_s": {"best conducting": {"300 K": [0.051, 0.5, 4.9, 44], "600 K": [0.047, 0.47, 4.6, 42], "900 K": [0.081, 0.44, 4.3, 40]}, "second": {"300 K": [0.032, 0.32, 3.2, 31], "600 K": [0.032, 0.32, 3.2, 31], "900 K": [0.06, 0.32, 3.1, 31]}, "third": {"300 K": [0.028, 0.28, 2.6, 19], "600 K": [0.023, 0.23, 2.2, 18], "900 K": [0.046, 0.2, 1.9, 16]}}, "undoped_seebeck_coefficient_microvolt_per_K": {"600 K": -69, "900 K": -59}, "undoped_seebeck_coefficient_with_scattering_by_density_of_states_microvolt_per_K": {"600 K": 370, "900 K": 180}, "undoped_seebeck_coefficient_by_axis_microvolt_per_K": {"best conducting": {"600 K": -99, "900 K": -144}, "second": {"600 K": 100, "900 K": -114}, "third": {"600 K": -197, "900 K": 122}}, "undoped_conductivity_over_relaxation_time_1e18_per_ohm_m_s": {"600 K": 0.0017, "900 K": 0.053}, "undoped_conductivity_over_relaxation_time_by_axis_1e18_per_ohm_m_s": {"best conducting": {"600 K": 0.0022, "900 K": 0.065}, "second": {"600 K": 0.0014, "900 K": 0.049}, "third": {"600 K": 0.0014, "900 K": 0.045}}, "undoped_carriers_of_each_sign_per_cm3": {"600 K": 2.5e+16, "900 K": 8.9e+17}, "fermi_level_above_the_conduction_band_bottom_eV": {"300 K": [-0.11, -0.05, 0.02, 0.16], "600 K": [-0.28, -0.16, -0.04, 0.15], "900 K": [-0.44, -0.29, -0.11, 0.13]}, "conductivity_mass_in_electron_masses": {"300 K": [0.76, 0.77, 0.78, 0.89], "600 K": [0.83, 0.84, 0.84, 0.93], "900 K": [0.9, 0.9, 0.9, 0.98]}, "seebeck_mass_in_electron_masses": {"300 K": [2.1, 2.1, 2.1, 1.8], "600 K": [2.0, 2.0, 2.0, 1.9], "900 K": [2.0, 2.0, 2.0, 1.9]}, "highest_power_factor_over_relaxation_time_1e10_W_per_m_K2_s": {"300 K": 16, "600 K": 36, "900 K": 60}, "doping_at_that_power_factor_per_cm3": {"300 K": 2e+20, "600 K": 4e+20, "900 K": 9e+20}, "seebeck_coefficient_at_that_power_factor_microvolt_per_K": {"300 K": -146, "600 K": -159, "900 K": -150}, "gap_of_these_bands_eV": 0.88}, "structure": {"cell": {"a": 13.202, "b": 3.657, "c": 6.251, "beta": 118.33}, "sites": [["Ni", "2a", 0, 0, 0], ["Hf", "2a", 0.1776, 0, 0.5025], ["Hf", "2a", 0.6718, 0, 0.0093], ["S", "2a", 0.0508, 0, 0.7089], ["S", "2a", 0.3012, 0, 0.2972], ["S", "2a", 0.5464, 0, 0.2173], ["S", "2a", 0.8017, 0, 0.798]], "relaxed_in": "r²SCAN", "starting_structure": "a guess, made by putting other elements into another crystal's structure, and relaxing or resizing it with learned potentials"}, "ground_state": {"method": "r²SCAN", "program": "dft", "energy_above_hull_meV_per_atom": 13, "magnetic_order": "none"}, "notes_on_the_results": {"notes": ["The bands are r²SCAN's, corrected by a fit to HSE06's own levels at 61 k-points. Near the edges the fit misses a point that is left out of it by about 18 meV, on average.", "The bands have a gap of 0.88 eV, against a gap of 0.29 eV in r²SCAN with spin–orbit coupling. HSE06 was made self-consistent on a thin k-mesh, which can widen a narrow gap by about 0.05 eV.", "Within 0.3 eV of their bottom, the conduction bands have minima at the zone-boundary point k = (0.5, 0.5, −0.5) (2 valleys) and at Γ (one valley, 0.01 eV higher). Here k is in the reciprocal axes of the conventional cell. Near the valence band's top the fit misses one of HSE06's own levels by 59 meV. Valleys with a barrier of under 15 meV between them count as one.", "The undoped crystal's own electrons and holes change the coefficient by 10 μV/K or more up to 10¹⁹ per cm³ at 900 K, and the second set's often at heavier doping and lower temperature too. Those values hang on the gap, and on giving electrons and holes the same relaxation time.", "The undoped values hang on the gap, and the coefficient above all on the assumption that electrons and holes have the same relaxation time. At 600 and 900 K the two sets disagree even in its sign, so the bands alone don't settle it. At 600 K they hold only for a perfect crystal, since a real one's defects can outnumber so few carriers. At 300 K the gap is too wide for the sums to give them.", "The remaining notes are on the crystal's structure and ground state.", "In r²SCAN, a gap as narrow as this crystal's is often half the real one, or less."]}, "run_times": {"this_property": ["r²SCAN+SOC single point with band energies, 8 runs (7 atoms, 135 k-points): from 11 s (bands at 17 k-points) to 27 s (bands at 123 k-points) on 16 vCPUs (AMD EPYC), summing to 2.6 min.", "Gaussian-process model of a hybrid's correction to the bands, 4 runs: 2 to 3 s each on 4 vCPUs (AMD EPYC), summing to 9 s.", "HSE06+SOC single point with band energies, 3 runs (7 atoms, 36 k-points, light settings): from 76 s to 88 s (both of those: bands at 15 k-points) on 16 vCPUs (AMD EPYC), summing to 4.2 min.", "BoltzTraP2, band interpolation and Boltzmann transport (7 atoms, 12 bands, 593 irreducible k-points): 8 s on 4 vCPUs (AMD EPYC).", "BoltzTraP2, band interpolation and search for valleys (7 atoms, 12 bands, 593 irreducible k-points): 5 s on 4 vCPUs (AMD EPYC).", "Together these used 1.8 vCPU-hours."]}}